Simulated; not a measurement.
{"property": "segregation of a dopant, solute or vacancy to a planar fault", "host": "C", "host_structure": "diamond-cubic", "fault": "coherent twin boundary on (1 1 1)", "guest": "interstitial He, neutral", "series": ["Interstitials at the coherent twin boundary on (1 1 1) in diamond-cubic C"], "definition": "A segregation energy is that of the cell with the guest at a site, less that with it at the reference, 8.0 Å from the fault's middle. A negative one means that the fault binds the guest. The record is for this charge alone, which needn't be the stable one.", "method": "r²SCAN, with plane waves and PAW, in a fixed periodic cell of 432 sites, in which the faults lie 19 Å apart and the guest 8.7 Å from its images. The learned potential PET-MAD, which knows no charge, relaxed 25 starts, in the empty spheres and bonds near the fault and far from it. r²SCAN relaxed every atom from 6 starts, among them the potential's lowest forms, shaken and without symmetry. The plane waves faded out smoothly about a cutoff of 390 eV, with Gaussian smearing of 0.01 eV, and energies are taken to zero width. The k-mesh was 3×3×1, shifted off Γ. The DFT code's search for lower electronic states ran on each final structure, and included magnetic ones. HSE06 and PBEsol repeated the main sites as single points on r²SCAN's structures, at 390 and 390 eV. The structures were scaled by 0.998 for PBEsol, which brings the pure host to that functional's own volume. There is no spin–orbit coupling, and no vibration or temperature. Neighbours are listed out to 1.88 Å, or to 1.22 times the nearest one's distance if that is more.", "known_errors": "No segregation energy has been checked against a measurement. Wider or longer cells moved ten guests' energies by 0.003 eV (3%) on average, and at most by 0.019. A search with about three times the starts, and harder shakes, changed one of 32 cases drawn at random by over 0.01 eV: an interstitial H, by 0.08. None of those guests had a lone pair.", "segregation_energy_on_the_lowest_site_found_in_the_fault's_own_layers_eV": {"r2SCAN": -1.464, "HSE06": -1.436, "PBEsol": -1.396}, "agreement": "The methods agree on the sign. They span 0.068, or 5% of their mean size.", "sites": [{"height_ang": 0.0, "segregation_energy_eV": {"r2SCAN": -1.464, "HSE06": -1.436, "PBEsol": -1.396}, "r2SCAN": {"neighbours_ang": "6 C at 1.700, 6 C at 1.968", "bader_charge_e": -0.06, "gap_on_a_mesh_that_misses_the_band_edges_eV": 4.71}}, {"height_ang": 2.33, "segregation_energy_eV": {"r2SCAN": 0.017}, "r2SCAN": {"neighbours_ang": "4 C at 1.601, 6 C at 1.821", "bader_charge_e": -0.08, "gap_on_a_mesh_that_misses_the_band_edges_eV": 4.7}}, {"height_ang": -7.98, "role": "the reference", "stands_at_eV": 0.0, "r2SCAN": {"neighbours_ang": "4 C at 1.600, 6 C at 1.821", "bader_charge_e": -0.08, "gap_on_a_mesh_that_misses_the_band_edges_eV": 4.7}}], "relaxation_volume_at_the_reference_from_the_cell's_pressure_r2SCAN_ang3": 4.3, "clean_fault_r2SCAN": {"energy_mJ_per_m2": 122, "expansion_along_the_normal_ang": 0.028, "volume_for_each_site_ang3": 5.65}, "perfect_crystal_r2SCAN": {"space_group": "Fd-3m (227)", "unstrained_cell_to_which_the_indices_refer": {"a_ang": 3.56, "b_ang": 3.56, "c_ang": 3.56, "alpha": 90.0, "beta": 90.0, "gamma": 90.0}, "bulk_modulus_at_fixed_shape_and_sites_GPa": 452, "unstrained_gap_eV": 4.36}, "structures_r2SCAN": {"about": "The atoms are those nearest the guest, in Å from it, with z along the fault's normal.", "cell_ang": [[7.551, -4.36, 0.0], [0.0, 8.72, 0.0], [0.0, 0.0, 37.051]], "at_a_height_of_0.0_ang": ["He 0.000 0.000 0.000", "C 0.000 -1.501 -0.798", "C 0.000 -1.501 0.798", "C 1.300 0.750 -0.798", "C 1.300 0.750 0.798", "C -1.299 0.750 -0.798", "C -1.299 0.750 0.798", "C -1.273 -0.735 -1.308", "C -1.273 -0.735 1.308", "C 1.274 -0.735 -1.308", "C 1.273 -0.735 1.308", "C 0.000 1.470 -1.308", "C 0.000 1.470 1.308"], "at_the_reference": ["He 0.000 0.000 0.000", "C 0.000 0.000 -1.600", "C 1.305 0.753 0.537", "C 0.000 -1.507 0.537", "C -1.305 0.753 0.537", "C 1.287 0.743 -1.051", "C 0.000 -1.487 -1.051", "C -1.287 0.743 -1.051", "C -1.287 -0.743 1.055", "C 1.287 -0.743 1.055", "C 0.000 1.486 1.055"]}, "run_times": ["r²SCAN relaxation of the perfect crystal, in the DFT code (2 atoms): 6 s on 8 vCPUs (AMD EPYC).", "r²SCAN relaxation of a fault, with single points of it and of the perfect crystal, in the DFT code (36 atoms): 49 s on 16 vCPUs (AMD EPYC).", "a search of a guest's sites and forms on the learned potential PET-MAD (432 atoms): 392 s on 32 vCPUs (Intel Xeon).", "r²SCAN runs of the wide cell without a guest, in the DFT code, 2 runs (432 atoms): 47 to 302 s each on 16 vCPUs (AMD EPYC, AMD EPYC 9755).", "r²SCAN relaxation and single point of a guest at one site, in the DFT code, 6 runs (433 atoms): 400 to 677 s each on 16 vCPUs (AMD EPYC, Intel Xeon).", "HSE06 single points on r²SCAN's structures, in the DFT code (433 atoms): 1,869 s on 32 vCPUs (AMD EPYC).", "PBEsol search for the perfect crystal's volume, in the DFT code (2 atoms): 3 s on 8 vCPUs (AMD EPYC).", "PBEsol single points on r²SCAN's structures, in the DFT code, 2 runs (433 atoms): 314 to 529 s each on 16 vCPUs (AMD EPYC 9755, Intel Xeon 6975P-C)."]}